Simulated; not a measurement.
{"series": "Guests on sites of O at the inversion domain boundary of the type IDB* on (1 0 -1 0) in wurtzite ZnO", "what_changes": "the guest", "about": "These values are gathered from the members' own records, and the series may have further members that aren't given here. A pair of members is compared in the methods that have both. The methods disagree on it if two put it in opposite orders, each by more than any stated margin, and it's otherwise too close to tell if one is within that margin. Signs are counted likewise. A percentage is null where the mean size is within the margin. Agreement between methods doesn't show that they're right.", "quantities": [{"quantity": "the segregation energy on the site nearest the fault's middle, in eV", "methods_and_checks": ["Each energy is against a site far from the fault, and is negative where the fault binds the guest. r²SCAN relaxed a member in the DFT code, with plane waves and PAW, and any other functional is a single point on that structure, scaled to its own volume but for HSE06 and TASK. No segregation energy has been checked against a measurement."], "members": [{"member": "a vacancy of O, neutral", "r2SCAN": -0.061, "HSE06": -0.069, "PBEsol": -0.058}, {"member": "N on a site of O, at a charge of −1", "r2SCAN": 0.128, "HSE06": 0.132, "PBEsol": 0.127}, {"member": "F on a site of O, at a charge of +1", "r2SCAN": -0.152, "HSE06": -0.151, "PBEsol": -0.15}, {"member": "P on a site of O, at a charge of −1", "r2SCAN": 0.092, "HSE06": 0.099, "PBEsol": 0.075}, {"member": "S on a site of O, neutral", "r2SCAN": 0.059, "HSE06": 0.072, "PBEsol": 0.06}, {"member": "As on a site of O, at a charge of −1", "r2SCAN": 0.078, "HSE06": 0.096, "PBEsol": 0.065}, {"member": "Se on a site of O, neutral", "r2SCAN": 0.049, "HSE06": 0.07, "PBEsol": 0.047}, {"member": "Br on a site of O, at a charge of +1", "r2SCAN": -0.069, "HSE06": -0.042, "PBEsol": -0.057}, {"member": "Sb on a site of O, at a charge of −1", "r2SCAN": 0.106, "HSE06": 0.15, "PBEsol": 0.091}, {"member": "Te on a site of O, neutral", "r2SCAN": 0.056, "HSE06": 0.093, "PBEsol": 0.054}, {"member": "I on a site of O, at a charge of +1", "r2SCAN": -0.052, "HSE06": -0.013, "PBEsol": -0.036}], "agreement": {"margin": 0.01, "all methods": {"on_each_member's_sign": {"agree": 11, "disagree": 0}, "on_each_pair's_order": {"agree": 45, "disagree": 1, "too_close_to_tell": 9}}, "HSE06 against r2SCAN": {"on_each_member's_sign": {"agree": 11, "disagree": 0}, "on_each_pair's_order": {"agree": 46, "disagree": 1, "too_close_to_tell": 8}, "mean_difference": 0.0185, "mean_absolute_difference_as_percent_of_the_mean_size": 24.3, "mean_absolute_difference_in_changes_between_members_as_percent_of_their_mean_size": 19.8}, "PBEsol against r2SCAN": {"on_each_member's_sign": {"agree": 11, "disagree": 0}, "on_each_pair's_order": {"agree": 48, "disagree": 0, "too_close_to_tell": 7}, "mean_difference": -0.00145, "mean_absolute_difference_as_percent_of_the_mean_size": 9.3, "mean_absolute_difference_in_changes_between_members_as_percent_of_their_mean_size": 11.7}}}, {"quantity": "the segregation energy on the next site, 1.9 Å from the fault's middle, in eV", "methods_and_checks": ["Each energy is against a site far from the fault, and is negative where the fault binds the guest. r²SCAN relaxed a member in the DFT code, with plane waves and PAW, and any other functional is a single point on that structure, scaled to its own volume but for HSE06 and TASK. No segregation energy has been checked against a measurement."], "members": [{"member": "a vacancy of O, neutral", "r2SCAN": -0.091, "HSE06": -0.075, "PBEsol": -0.085}, {"member": "N on a site of O, at a charge of −1", "r2SCAN": -0.049, "HSE06": -0.049, "PBEsol": -0.043}, {"member": "F on a site of O, at a charge of +1", "r2SCAN": 0.108, "HSE06": 0.117, "PBEsol": 0.1}, {"member": "P on a site of O, at a charge of −1", "r2SCAN": -0.038, "HSE06": -0.023, "PBEsol": -0.02}, {"member": "S on a site of O, neutral", "r2SCAN": 0.031, "HSE06": 0.042, "PBEsol": 0.033}, {"member": "As on a site of O, at a charge of −1", "r2SCAN": -0.039, "HSE06": -0.022, "PBEsol": -0.015}, {"member": "Se on a site of O, neutral", "r2SCAN": 0.03, "HSE06": 0.045, "PBEsol": 0.036}, {"member": "Br on a site of O, at a charge of +1", "r2SCAN": 0.139, "HSE06": 0.155, "PBEsol": 0.13}, {"member": "Sb on a site of O, at a charge of −1", "r2SCAN": -0.09, "HSE06": -0.063, "PBEsol": -0.047}, {"member": "Te on a site of O, neutral", "r2SCAN": -0.015, "HSE06": 0.012, "PBEsol": 0.007}, {"member": "I on a site of O, at a charge of +1", "r2SCAN": 0.094, "HSE06": 0.12, "PBEsol": 0.098}], "agreement": {"margin": 0.01, "all methods": {"on_each_member's_sign": {"agree": 10, "disagree": 1}, "on_each_pair's_order": {"agree": 49, "disagree": 0, "too_close_to_tell": 6}}, "HSE06 against r2SCAN": {"on_each_member's_sign": {"agree": 10, "disagree": 1}, "on_each_pair's_order": {"agree": 50, "disagree": 0, "too_close_to_tell": 5}, "mean_difference": 0.0163, "mean_absolute_difference_as_percent_of_the_mean_size": 24.7, "mean_absolute_difference_in_changes_between_members_as_percent_of_their_mean_size": 10.0}, "PBEsol against r2SCAN": {"on_each_member's_sign": {"agree": 10, "disagree": 0, "too_close_to_tell": 1}, "on_each_pair's_order": {"agree": 49, "disagree": 0, "too_close_to_tell": 6}, "mean_difference": 0.0104, "mean_absolute_difference_as_percent_of_the_mean_size": 20.4, "mean_absolute_difference_in_changes_between_members_as_percent_of_their_mean_size": 18.5}}}]}